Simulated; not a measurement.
{"material": "P-31m CdAs₂O₆(10-12) on P4/nmm BaHCl(001)", "family": "junctions of semiconductors and insulators", "design": {"substrate": "BaHCl", "film": "CdAs2O6", "fit": 1}, "method": "One abrupt interface between two stoichiometric slabs in vacuum, at 0 K, with the film strained to the substrate. Indices are on the axes of each space group's standard setting. Each crystal was relaxed beforehand in r²SCAN+rVV10 in VASP. The learned potential PET-MAD ranked its faces and endings, and with D3 chose the arrangement, and but for magnetic metals and some other magnets set the film's thinning and inner displacements and each slab's far face, which DFT holds as they are. r²SCAN+rVV10 in our DFT code (PAW, 480 eV, dipole correction) relaxed up to 6 Å on each side of the interface, and the same atoms of each slab alone, for up to three pairs of endings. The values are those of the pair with the highest work of separation less the cost of its two cuts, which is the potential's less what the bare slabs gain in DFT. Band edges are those of the unstrained bulk crystals in HSE06, plus any spin–orbit shift from r²SCAN in VASP, lined up by the atoms' potentials in each slab's middle, and followed to the interface along any field there.", "check_against_measurements": {"summary": "The valence offsets were compared with published measurements on 103 pairs, whatever face was measured, and the conduction offsets on 40, many of them derived from measured gaps. They were 0.91 and 0.93 eV off (root mean square). Half of the valence offsets were within 0.38 eV, but 19 missed by over 1 eV, and the worst by 3.9 eV. Sorted afterwards, those with a face that is said to be made neutral by a partly filled plane, or with a warning of a field, did no better than predicting no change, and those with a gap of over 6 eV were about 1.2 eV off. The work and the dipole are unchecked. About a fifth of the library was added after this comparison: most of its magnets, ordered alloys and semimetals, every crystal of over 24 atoms, and those with Pr, Nd or a noble gas.", "properties": {"valence offset": {"bar": "missed, with a mean error in a change of 0.92 eV, against a bar of 0.35 and 1.76 for predicting no change", "least_change_taken_as_resolved": "0.95 eV"}, "conduction offset": {"bar": "missed, with a mean error in a change of 0.70 eV, against a bar of 0.35 and 1.42 for predicting no change", "least_change_taken_as_resolved": "0.95 eV"}}}, "warnings": ["Nothing tests how far the two crystals would react in time, or whether this interface could be grown. Other faces, endings or oxygen contents can give very different values."], "caution": "Some of these results are doubtful; see the notes after them.", "substrate": {"formula": "BaHCl", "space_group": "P4/nmm", "lattice_lengths_A": [4.369, 4.369, 7.188], "face": "(001)", "cells_in_the_ending": 1, "outer_planes_before_relaxing": "Cl, Ba at 1.0 Å, H₂ at 2.5 Å", "on_the_relaxed_bare_face": "each element's outermost atom lies at a depth of 0.0 Å for Cl, 1.0 Å for Ba and 2.5 Å for H", "hse06_gap_eV": 4.43, "r2scan_rvv10_gap_without_spin_orbit_coupling_eV": 3.65, "spin_orbit_coupling_included": true, "bare_ionisation_energy_eV": 6.39, "bare_electron_affinity_eV": 1.96}, "film": {"formula": "CdAs2O6", "space_group": "P-31m", "lattice_lengths_A": [4.844, 4.844, 4.877], "face": "(10-12)", "cells_in_the_ending": 1, "outer_planes_before_relaxing": "AsO, O at 0.5 Å, CdO₂ at 0.9 Å, AsO at 1.5 Å", "on_the_relaxed_bare_face": "each element's outermost atom lies at a depth of 0.0 Å for O, 0.8 Å for As and 1.2 Å for Cd", "note": "The lattice lengths are the unstrained crystal's, and the bare levels the strained film's.", "hse06_gap_eV": 4.22, "r2scan_rvv10_gap_without_spin_orbit_coupling_eV": 3.05, "spin_orbit_coupling_included": true, "bare_ionisation_energy_eV": 9.22, "bare_electron_affinity_eV": 5.0}, "fit": "2 cells of CdAs₂O₆(10-12) on 5 of BaHCl(001), with [10-1-1] along [120], in 95.4 Å² and 252 atoms; the film is strained by +0.8% and +0.7% in the plane and −0.7% along its normal", "values": {"valence_offset_eV": -2.33, "conduction_offset_eV": -2.54, "work_of_separation_J_per_m2": 0.58, "shortest_distance_across_A": 2.45, "interface_dipole_eV": 0.5, "alignment": "staggered (type II), with the lower conduction edge in CdAs₂O₆ and the higher valence edge in BaHCl"}, "standard_errors": {}, "definitions": {"valence_offset_eV": "The film's valence edge less the substrate's.", "conduction_offset_eV": "The film's conduction edge less the substrate's.", "work_of_separation_J_per_m2": "The energy to part the interface into two relaxed slabs, with the film still strained.", "shortest_distance_across_A": "The shortest distance between an atom of the substrate and one of the film.", "interface_dipole_eV": "How far joining raises the film's levels against the substrate's, from where a common vacuum level puts them."}, "search": ["the learned potential PET-MAD, with D3's dispersion, relaxed 32 placings, and has a work of separation of 0.81 J/m² for this one", "BaHCl ends, before relaxing and in one cell of its face, in Cl, Ba at 1.0 Å, H₂ at 2.5 Å", "CdAs₂O₆ ends, before relaxing and in one cell of its face, in AsO, O at 0.5 Å, CdO₂ at 0.9 Å, AsO at 1.5 Å"], "other_endings": [], "bonding": "shortest distance across 2.45 Å (Cd–Cl, the film's atom first); contacts within 1.17 times their covalent radii and 0.7 Å of both atoms' shortest: Cd–Cl 2.1 per nm² at 2.45–2.56 Å, O–Ba 3.1 per nm² at 2.58–2.96 Å", "structure": {"cell_A": [[4.369, 8.738, 0.0], [-8.738, 4.369, 0.0], [0.0, 0.0, 53.76]], "symbols": "Cl Ba H H Ba Cl Cl Ba H H Ba Cl Cl Ba H H Ba Cl Cl Ba H H Ba Cl Cl Ba H H Ba Cl Cl Ba H H Ba Cl Cl Ba H H Ba Cl Cl Ba H H Ba Cl Cl Ba H H Ba Cl Cl Ba H H Ba Cl Cl Ba H H Ba Cl Cl Ba H H Ba Cl Cl Ba H H Ba Cl Cl Ba H H Ba Cl Cl Ba H H Ba Cl O As O O Cd O O As O O As O O Cd O O As O O As O O Cd O O As O O As O O Cd O O As O O As O O Cd O O As O O As O O Cd O O As O O As O O Cd O O As O O As O O Cd O O As O O As O O Cd O O As O O As O O Cd O O As O O As O O Cd O O As O O As O O Cd O O As O O As O O Cd O O As O O As O O Cd O O As O O As O O Cd O O As O O As O O Cd O O As O O As O O Cd O O As O O As O O Cd O O As O", "substrate_atoms": 90, "positions_from_the_learned_potential_A": [[-2.18, 4.37, 7.01], [-4.37, 6.55, 8.05], [-4.37, 4.37, 9.55], [-2.19, 6.55, 9.55], [-2.19, 4.37, 11.03], [-4.37, 6.55, 12.03], [-2.18, 4.37, 14.23], [-4.37, 6.55, 15.22], [-4.37, 4.37, 16.72], [-2.18, 6.55, 16.72], [-2.18, 4.37, 18.22], [-4.37, 6.55, 19.21], [-2.18, 4.37, 21.42], [-4.38, 6.57, 22.51], [-4.44, 4.36, 23.79], [-2.08, 6.61, 23.84], [-2.23, 4.37, 25.2], [-4.33, 6.55, 25.92], [-2.18, 8.74, 7.01], [-4.37, 10.92, 8.05], [-4.37, 8.73, 9.55], [-2.19, 10.92, 9.55], [-2.19, 8.74, 11.03], [-4.37, 10.92, 12.03], [-2.18, 8.74, 14.23], [-4.37, 10.92, 15.22], [-4.37, 8.74, 16.72], [-2.18, 10.92, 16.72], [-2.18, 8.74, 18.22], [-4.37, 10.92, 19.21], [-2.18, 8.74, 21.42], [-4.43, 10.94, 22.48], [-4.38, 8.8, 23.89], [-2.31, 10.89, 23.91], [-2.17, 8.73, 25.35], [-4.42, 10.55, 26.72], [-6.55, 4.37, 7.01], [0.0, 2.18, 8.05], [-4.37, 13.1, 9.55], [-6.56, 6.55, 9.55], [-6.56, 4.37, 11.03], [0.0, 2.18, 12.03], [-6.55, 4.37, 14.23], [0.0, 2.18, 15.22], [0.0, 0.0, 16.72], [-6.55, 6.55, 16.72], [-6.55, 4.37, 18.22], [0.0, 2.18, 19.21], [-6.55, 4.37, 21.42], [0.0, 2.16, 22.56], [-4.4, 13.03, 24.04], [-6.55, 6.54, 23.86], [-6.54, 4.36, 25.46], [0.06, 2.25, 26.03], [2.19, 4.37, 7.01], [0.0, 6.55, 8.05], [-0.0, 4.37, 9.55], [2.18, 6.55, 9.55], [2.18, 4.37, 11.03], [-0.0, 6.55, 12.03], [2.18, 4.37, 14.23], [-0.0, 6.55, 15.22], [0.0, 4.37, 16.72], [2.18, 6.55, 16.72], [2.18, 4.37, 18.22], [-0.0, 6.55, 19.21], [2.18, 4.37, 21.42], [0.07, 6.58, 22.45], [0.05, 4.45, 23.89], [2.19, 6.59, 24.1], [-6.56, 8.68, 25.54], [0.1, 6.87, 26.8], [2.19, 8.74, 7.01], [-4.37, 2.18, 8.05], [-0.0, 8.73, 9.55], [-2.19, 2.18, 9.55], [2.18, 8.74, 11.03], [-4.37, 2.18, 12.03], [2.18, 8.74, 14.23], [-4.37, 2.18, 15.22], [0.0, 8.74, 16.72], [-2.18, 2.18, 16.72], [2.18, 8.74, 18.22], [-4.37, 2.18, 19.21], [2.18, 8.74, 21.42], [-0.01, 10.87, 22.55], [0.03, 8.65, 23.95], [-2.17, 2.07, 23.88], [2.28, 8.87, 25.8], [-0.06, 10.92, 25.9], [-2.65, 3.58, 46.75], [-3.2, 2.04, 46.06], [-3.03, 11.44, 46.74], [-4.48, 6.3, 46.02], [-4.25, 9.92, 45.69], [-0.39, 10.87, 45.52], [-1.86, 6.06, 45.55], [-6.1, 6.41, 45.23], [-6.4, 4.57, 44.77], [-3.13, 8.25, 44.72], [-3.4, 6.39, 44.58], [-3.25, 4.61, 44.25], [-0.69, 8.49, 43.81], [-5.02, 3.18, 43.65], [-5.04, 6.53, 43.71], [-2.5, 10.38, 43.32], [-2.37, 8.56, 43.06], [-2.56, 6.76, 42.95], [0.6, 10.35, 42.49], [0.36, 8.54, 42.31], [-3.9, 8.9, 42.09], [-5.62, 4.08, 41.72], [-5.65, 7.43, 41.69], [-1.31, 8.63, 41.55], [-3.03, 3.79, 41.2], [-7.28, 4.16, 40.93], [-3.14, 11.08, 40.74], [-4.32, 5.97, 40.42], [-4.55, 4.15, 40.23], [-4.43, 2.33, 39.96], [-1.8, 6.24, 39.63], [-1.82, 9.61, 39.54], [-6.21, 4.23, 39.44], [-3.58, 8.15, 39.11], [-3.46, 6.33, 38.84], [-3.7, 4.51, 38.65], [-0.51, 8.14, 38.32], [-0.73, 6.32, 38.14], [-4.98, 6.69, 37.86], [-2.36, 10.6, 37.54], [-6.75, 5.23, 37.44], [-2.39, 6.41, 37.34], [0.23, 10.32, 37.02], [-4.02, 10.69, 36.74], [-4.25, 8.87, 36.55], [-5.43, 3.76, 36.23], [-1.29, 10.68, 36.04], [-1.17, 8.86, 35.77], [-2.91, 4.04, 35.44], [-2.93, 7.4, 35.35], [-2.95, 10.76, 35.25], [-4.69, 5.94, 34.92], [-4.57, 4.13, 34.65], [-0.43, 11.05, 34.46], [-1.61, 5.93, 34.14], [-1.84, 4.12, 33.95], [-6.09, 4.48, 33.67], [-3.45, 8.37, 33.31], [-3.47, 11.76, 33.28], [-3.5, 4.19, 33.16], [-0.86, 8.11, 32.76], [-5.12, 8.46, 32.56], [-5.35, 6.66, 32.37], [-2.22, 10.26, 31.92], [-2.41, 8.44, 31.81], [-2.25, 6.63, 31.54], [0.29, 10.43, 31.23], [-4.05, 5.13, 31.26], [-4.08, 8.53, 31.04], [-5.8, 3.7, 30.62], [-1.34, 10.61, 30.35], [-1.63, 8.77, 30.15], [-2.78, 3.62, 30.07], [-3.02, 1.78, 29.75], [-2.84, 11.01, 29.34], [-4.34, 6.2, 29.37], [-0.22, 7.29, 29.24], [-0.25, 10.63, 28.92], [-2.16, 4.99, 27.63], [-5.9, 6.31, 28.86], [-6.43, 4.77, 28.13], [-7.02, 5.76, 46.75], [-7.57, 4.23, 46.06], [1.34, 9.26, 46.74], [-0.11, 4.12, 46.02], [0.12, 7.73, 45.69], [3.98, 8.69, 45.52], [-6.23, 8.24, 45.55], [-1.73, 4.22, 45.23], [-2.03, 2.39, 44.77], [1.24, 6.06, 44.72], [0.97, 4.21, 44.58], [1.12, 2.42, 44.25], [-5.06, 10.68, 43.81], [-0.65, 0.99, 43.65], [-0.67, 4.35, 43.71], [1.87, 8.19, 43.32], [2.0, 6.37, 43.06], [1.81, 4.58, 42.95], [-3.77, 12.53, 42.49], [-4.01, 10.72, 42.31], [0.47, 6.72, 42.09], [-1.25, 1.89, 41.72], [-1.28, 5.24, 41.69], [3.06, 6.45, 41.55], [-7.4, 5.97, 41.2], [-2.91, 1.97, 40.93], [1.23, 8.89, 40.74], [0.05, 3.78, 40.42], [-0.18, 1.96, 40.23], [-0.06, 0.15, 39.96], [-6.17, 8.43, 39.63], [2.54, 7.42, 39.54], [-1.84, 2.05, 39.44], [0.79, 5.96, 39.11], [0.91, 4.15, 38.84], [0.67, 2.33, 38.65], [-4.87, 10.32, 38.32], [-5.1, 8.51, 38.14], [-0.61, 4.51, 37.86], [2.01, 8.42, 37.54], [-2.38, 3.04, 37.44], [1.97, 4.22, 37.34], [-4.13, 12.5, 37.02], [0.35, 8.51, 36.74], [0.12, 6.69, 36.55], [-1.06, 1.57, 36.23], [3.08, 8.5, 36.04], [3.2, 6.68, 35.77], [-7.28, 6.22, 35.44], [1.44, 5.22, 35.35], [1.42, 8.58, 35.25], [-0.32, 3.76, 34.92], [-0.2, 1.94, 34.65], [3.94, 8.86, 34.46], [-5.98, 8.12, 34.14], [-6.21, 6.3, 33.95], [-1.72, 2.3, 33.67], [0.91, 6.2, 33.33], [0.9, 9.57, 33.28], [0.87, 2.02, 33.15], [-5.22, 10.29, 32.79], [-0.76, 6.29, 32.57], [-1.0, 4.48, 32.37], [2.2, 8.06, 31.97], [1.99, 6.26, 31.85], [2.1, 4.45, 31.55], [-4.02, 12.67, 31.22], [0.27, 3.01, 31.22], [0.32, 6.33, 31.07], [-1.48, 1.47, 30.71], [3.08, 8.42, 30.4], [2.8, 6.6, 30.19], [-7.08, 5.92, 30.12], [-7.35, 4.08, 29.71], [1.54, 8.73, 29.38], [-0.13, 4.09, 29.29], [-4.69, 9.45, 29.14], [4.15, 8.58, 28.91], [-6.15, 7.83, 28.19], [-1.67, 3.87, 28.72], [-2.07, 2.22, 28.22]], "relaxed_positions_A": [[-2.18, 4.37, 7.01], [-4.37, 6.55, 8.05], [-4.37, 4.37, 9.55], [-2.19, 6.55, 9.55], [-2.19, 4.37, 11.03], [-4.37, 6.55, 12.03], [-2.18, 4.37, 14.23], [-4.37, 6.55, 15.22], [-4.37, 4.37, 16.72], [-2.18, 6.55, 16.72], [-2.18, 4.37, 18.22], [-4.37, 6.55, 19.21], [-2.18, 4.37, 21.42], [-4.38, 6.57, 22.41], [-4.45, 4.38, 23.78], [-2.09, 6.59, 23.84], [-2.24, 4.35, 25.17], [-4.35, 6.54, 26.07], [-2.18, 8.74, 7.01], [-4.37, 10.92, 8.05], [-4.37, 8.73, 9.55], [-2.19, 10.92, 9.55], [-2.19, 8.74, 11.03], [-4.37, 10.92, 12.03], [-2.18, 8.74, 14.23], [-4.37, 10.92, 15.22], [-4.37, 8.74, 16.72], [-2.18, 10.92, 16.72], [-2.18, 8.74, 18.22], [-4.37, 10.92, 19.21], [-2.18, 8.74, 21.42], [-4.41, 10.94, 22.38], [-4.39, 8.8, 23.88], [-2.33, 10.91, 23.9], [-2.18, 8.72, 25.28], [-4.43, 10.51, 26.81], [-6.55, 4.37, 7.01], [0.0, 2.18, 8.05], [-4.37, 13.1, 9.55], [-6.56, 6.55, 9.55], [-6.56, 4.37, 11.03], [0.0, 2.18, 12.03], [-6.55, 4.37, 14.23], [0.0, 2.18, 15.22], [0.0, 0.0, 16.72], [-6.55, 6.55, 16.72], [-6.55, 4.37, 18.22], [0.0, 2.18, 19.21], [-6.55, 4.37, 21.42], [0.01, 2.17, 22.44], [-4.39, 13.03, 23.98], [-6.55, 6.55, 23.85], [-6.54, 4.37, 25.38], [0.05, 2.24, 26.16], [2.19, 4.37, 7.01], [0.0, 6.55, 8.05], [-0.0, 4.37, 9.55], [2.18, 6.55, 9.55], [2.18, 4.37, 11.03], [0.0, 6.55, 12.03], [2.18, 4.37, 14.23], [0.0, 6.55, 15.22], [0.0, 4.37, 16.72], [2.18, 6.55, 16.72], [2.18, 4.37, 18.22], [0.0, 6.55, 19.21], [2.18, 4.37, 21.42], [0.05, 6.57, 22.36], [0.04, 4.46, 23.89], [2.19, 6.6, 24.07], [-6.57, 8.66, 25.44], [0.13, 6.9, 26.85], [2.19, 8.74, 7.01], [-4.37, 2.18, 8.05], [-0.0, 8.73, 9.55], [-2.19, 2.18, 9.55], [2.18, 8.74, 11.03], [-4.37, 2.18, 12.03], [2.18, 8.74, 14.23], [-4.37, 2.18, 15.22], [0.0, 8.74, 16.72], [-2.18, 2.18, 16.72], [2.18, 8.74, 18.22], [-4.37, 2.18, 19.21], [2.18, 8.74, 21.42], [-0.02, 10.89, 22.46], [0.06, 8.64, 23.93], [-2.17, 2.09, 23.83], [2.25, 8.87, 25.56], [-0.06, 10.92, 25.97], [-2.62, 3.58, 46.79], [-3.17, 2.05, 46.1], [-3.01, 11.45, 46.79], [-4.46, 6.31, 46.07], [-4.22, 9.92, 45.74], [-0.36, 10.88, 45.56], [-1.83, 6.06, 45.6], [-6.07, 6.41, 45.28], [-6.37, 4.58, 44.81], [-3.11, 8.25, 44.77], [-3.38, 6.4, 44.62], [-3.22, 4.61, 44.3], [-0.66, 8.5, 43.86], [-4.99, 3.18, 43.69], [-5.01, 6.54, 43.76], [-2.48, 10.38, 43.36], [-2.35, 8.56, 43.1], [-2.53, 6.77, 43.0], [0.62, 10.36, 42.53], [0.39, 8.54, 42.36], [-3.88, 8.91, 42.13], [-5.59, 4.08, 41.76], [-5.63, 7.43, 41.74], [-1.28, 8.64, 41.59], [-3.01, 3.8, 41.25], [-7.26, 4.17, 40.98], [-3.12, 11.09, 40.79], [-4.3, 5.97, 40.46], [-4.53, 4.16, 40.28], [-4.41, 2.34, 40.0], [-1.78, 6.25, 39.68], [-1.8, 9.62, 39.58], [-6.19, 4.24, 39.48], [-3.56, 8.15, 39.15], [-3.44, 6.34, 38.88], [-3.67, 4.52, 38.69], [-0.48, 8.15, 38.37], [-0.71, 6.33, 38.18], [-4.96, 6.7, 37.91], [-2.33, 10.61, 37.58], [-6.72, 5.24, 37.49], [-2.37, 6.41, 37.39], [0.26, 10.33, 37.06], [-3.99, 10.7, 36.79], [-4.22, 8.88, 36.6], [-5.4, 3.77, 36.27], [-1.26, 10.69, 36.09], [-1.14, 8.87, 35.81], [-2.88, 4.04, 35.49], [-2.9, 7.41, 35.39], [-2.92, 10.77, 35.29], [-4.66, 5.95, 34.97], [-4.54, 4.13, 34.69], [-0.4, 11.05, 34.5], [-1.58, 5.94, 34.18], [-1.81, 4.12, 33.99], [-6.06, 4.49, 33.72], [-3.42, 8.38, 33.37], [-3.44, 11.75, 33.28], [-3.47, 4.2, 33.21], [-0.85, 8.12, 32.84], [-5.09, 8.47, 32.6], [-5.32, 6.66, 32.43], [-2.17, 10.25, 32.0], [-2.38, 8.45, 31.86], [-2.23, 6.63, 31.59], [0.32, 10.46, 31.31], [-4.02, 5.13, 31.26], [-4.05, 8.55, 31.09], [-5.78, 3.7, 30.71], [-1.31, 10.63, 30.41], [-1.59, 8.77, 30.22], [-2.73, 3.64, 30.12], [-2.99, 1.81, 29.82], [-2.8, 11.03, 29.43], [-4.33, 6.25, 29.42], [-0.18, 7.3, 29.24], [-0.22, 10.65, 29.0], [-2.14, 4.99, 27.66], [-5.88, 6.32, 28.88], [-6.41, 4.75, 28.2], [-6.99, 5.77, 46.79], [-7.54, 4.23, 46.1], [1.36, 9.26, 46.79], [-0.09, 4.12, 46.07], [0.15, 7.74, 45.74], [4.01, 8.7, 45.56], [-6.2, 8.25, 45.6], [-1.7, 4.23, 45.28], [-2.01, 2.39, 44.81], [1.26, 6.07, 44.77], [0.99, 4.22, 44.62], [1.15, 2.43, 44.3], [-5.03, 10.68, 43.86], [-0.62, 1.0, 43.69], [-0.65, 4.35, 43.76], [1.89, 8.2, 43.36], [2.02, 6.38, 43.1], [1.84, 4.58, 43.0], [-3.75, 12.54, 42.53], [-3.98, 10.73, 42.36], [0.49, 6.72, 42.13], [-1.22, 1.9, 41.76], [-1.26, 5.25, 41.74], [3.09, 6.46, 41.59], [-7.38, 5.98, 41.25], [-2.89, 1.98, 40.98], [1.25, 8.9, 40.79], [0.07, 3.79, 40.46], [-0.16, 1.97, 40.28], [-0.04, 0.16, 40.0], [-6.15, 8.44, 39.68], [2.57, 7.43, 39.58], [-1.82, 2.05, 39.48], [0.81, 5.97, 39.15], [0.93, 4.15, 38.88], [0.7, 2.34, 38.69], [-4.85, 10.33, 38.37], [-5.08, 8.51, 38.18], [-0.59, 4.51, 37.91], [2.04, 8.42, 37.58], [-2.35, 3.05, 37.49], [2.0, 4.23, 37.39], [-4.11, 12.51, 37.06], [0.38, 8.51, 36.79], [0.15, 6.69, 36.6], [-1.03, 1.58, 36.27], [3.11, 8.5, 36.09], [3.23, 6.69, 35.81], [-7.25, 6.23, 35.49], [1.47, 5.22, 35.39], [1.45, 8.59, 35.29], [-0.29, 3.76, 34.97], [-0.17, 1.95, 34.69], [3.96, 8.87, 34.5], [-5.95, 8.12, 34.18], [-6.18, 6.31, 33.99], [-1.69, 2.31, 33.72], [0.93, 6.2, 33.39], [0.93, 9.57, 33.29], [0.89, 2.02, 33.2], [-5.21, 10.28, 32.87], [-0.73, 6.3, 32.61], [-0.97, 4.49, 32.42], [2.25, 8.06, 32.05], [2.01, 6.27, 31.9], [2.13, 4.46, 31.62], [-3.98, 12.69, 31.29], [0.3, 3.01, 31.22], [0.34, 6.36, 31.12], [-1.45, 1.49, 30.82], [3.12, 8.45, 30.46], [2.84, 6.62, 30.28], [-7.03, 5.93, 30.18], [-7.31, 4.1, 29.77], [1.57, 8.75, 29.5], [-0.12, 4.15, 29.37], [-4.7, 9.45, 29.13], [4.18, 8.59, 28.99], [-6.18, 7.84, 28.26], [-1.64, 3.89, 28.75], [-2.03, 2.22, 28.31]], "largest_force_eV_per_A": 0.171}, "notes_on_the_results": {"warnings": ["The joined cell has rearranged, moving an atom of O in CdAs₂O₆ by 1.4 Å, and another search could end elsewhere."]}, "run_times": ["structure search with the learned potential PET-MAD and D3 (252 atoms): 1,033 s on 16 vCPUs (AMD EPYC).", "r²SCAN+rVV10 potentials and edges of a bulk crystal in our DFT code, 2 runs (6 to 9 atoms): 5 to 6 s each on 16 vCPUs (AMD EPYC).", "HSE06 band edges of a bulk crystal in our DFT code, 2 runs (6 to 9 atoms): 6 to 12 s each on 16 vCPUs (AMD EPYC).", "r²SCAN+rVV10 relaxation of a slab in our DFT code, 3 runs (90 to 252 atoms): 42 to 2,954 s each on 16 vCPUs (Intel Xeon).", "r²SCAN+rVV10 single point of a slab in our DFT code, 3 runs (90 to 252 atoms): 40 to 352 s each on 16 vCPUs (Intel Xeon)."]}